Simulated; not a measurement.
{"formula": "Y2MnRh3", "space_group": "R-3m", "property": "magnetocrystalline anisotropy and orbital moments", "method": {"name": "r²SCAN with spin–orbit coupling, in the projected form, by second variation, summed by tetrahedra", "program": "dft", "known_error": "On 20 ferromagnetic metals in our tests, given their measured structures and orders, it had the measured easy direction for 16 and the anisotropy constant within a factor of two for 10, but another order can reverse its sign. r²SCAN has no unique form for spins that can tilt. On 60 random magnets with small cells, in the DFT code but with smearing, older PAW data and coarser k-meshes, the spin–orbit part in its multicollinear form, which we trust less, differed from the projected form's by a median of 21%, and had the other sign for 6. In the projected form, second variation came within 10% of self-consistent runs for 56 of the 58 of those that had both."}, "notes": ["The anisotropy is for 0 K, and includes the dipolar energy. We haven't tested the orbital moments against measurements.", "The remaining notes are on the crystal's structure and ground state.", "r²SCAN can give a metal moments that are too large, or that the real one lacks, and can choose the wrong order."], "caution": "The crystal's structure or ground state is in some doubt; see the notes after the results.", "structure": {"cell": {"a": 5.529, "c": 12.098}, "sites": [["Y", "6c", 0, 0, 0.371], ["Mn", "3a", 0, 0, 0], ["Rh", "9d", 0.5, 0, 0.5]], "relaxed_in": "r²SCAN", "starting_structure": "a guess, made by putting other elements into another crystal's structure, and relaxing or resizing it with learned potentials"}, "values": {"anisotropy_constant_MJ_per_m3": 0.27, "anisotropy_energy_meV_per_magnetic_atom": 0.18, "easy_axis": "[0.50 1 −0.19]", "hard_axis": "[0.50 1 0.84]", "direction_is_clear_of_the_k_point_error": true, "orbital_moments_μB": {"spins along [0.50 1 −0.19]": {"Y": 0.003, "Mn": 0.014, "Rh": 0.001}, "spins along a": {"Y": 0.003, "Mn": 0.02, "Rh": 0.007}}}, "ground_state": {"method": "r²SCAN", "program": "dft", "energy_above_hull_meV_per_atom": 0, "magnetic_order": "antiferromagnetic"}, "notes_on_the_results": {"notes": ["In the calculated order, spins are opposed in 1/3 of the Mn–Mn pairs at 5.14 Å and in 2/3 at 5.53 Å. The real crystal's pattern can be another.", "Spin–orbit coupling is added to the collinear state by second variation. In r²SCAN the spin moments within atomic spheres are Mn ±3.64; Rh ±0.14 and 0.00 μB.", "The easiest direction is [0.50 1 −0.19]. Spins along a cost 0.178 meV per magnetic atom more, and along [0.50 1 0.84], the hardest, 0.437. The barrier between the first two is K = 0.267 MJ/m³, to within about 0.036 from the k-points and how they are summed. The order has less symmetry than the crystal, and this is for the domain whose spins are reversed by the shortest step along [1 2 −1] and kept by that along [211].", "In meV per magnetic atom, the energy along a less that along [0.50 1 −0.19] is made of +0.179 from spin–orbit coupling in second variation with smearing, +0.048 from removing the smearing and −0.048 from the dipolar fields between the atoms (without a sample's shape). Half the change in each element's spin–orbit energy is Y −0.099, Mn −0.084, Rh +0.366. That splits what two elements cause together equally between them, and would add up to the first part if second order were exact.", "Orbital moments are means over a site's atoms, projected on orthogonalised (Löwdin) atomic orbitals, in second variation, and positive where parallel to the atom's spin.", "The dipolar part is summed over the spin density of the run without spin–orbit coupling. It leaves out each atom's field on itself, taking an atom to be all the points that lie nearest to it. With touching spheres as the atoms, it would be −0.051 meV per magnetic atom, in place of −0.048.", "In its projected form, r²SCAN sees the spin density only along the direction that is being tested, so a tilt of the spins away from that direction has no exchange field.", "The finest k-mesh has 1,536 points. The directions' energies are summed on it by tetrahedra, which have no smearing but converge more slowly with the k-mesh. The density, the spin and orbital moments and the elements' shares have a Gaussian smearing of 0.1 eV. The PAW data and the cutoff, of 528 eV, are the defaults of the DFT code.", "The remaining notes are on the crystal's structure and ground state.", "In its magnetic order, a distortion strains the crystal by up to 0.4%, which is averaged out in the structure that is given."]}, "run_times": {"this_property": ["r²SCAN single point (12 atoms, 192 k-points, spin-polarised): 22 s on 8 vCPUs (Intel Xeon).", "NumPy and SciPy, dipolar sum over the spin density: 4 s on 8 vCPUs (Intel Xeon).", "r²SCAN single point with force-theorem magnetic anisotropy, continued from the converged state (12 atoms, 192 k-points, 1,536-point k-mesh for the non-self-consistent bands, spin-polarised): 4.0 min on 8 vCPUs (Intel Xeon).", "Together these used 35 vCPU-minutes."]}}